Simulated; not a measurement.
{"material": "Ccce AuSn₄(010) on F-43m GaP(110)", "family": "metals on semiconductors and insulators", "design": {"substrate": "GaP", "film": "AuSn4", "fit": 1}, "method": "One abrupt interface between two stoichiometric slabs in vacuum, at 0 K, with the film strained to the substrate. Indices are on the axes of each space group's standard setting. Each crystal was relaxed beforehand in r²SCAN+rVV10 in VASP. The learned potential PET-MAD ranked its faces and endings, and with D3 chose the arrangement, and but for magnetic metals and some other magnets set the film's thinning and inner displacements and each slab's far face, which DFT holds as they are. r²SCAN+rVV10 in our DFT code (PAW, 480 eV, dipole correction) relaxed up to 6 Å on each side of the interface, and the same atoms of each slab alone, for up to three pairs of endings. The values are those of the pair with the highest work of separation less the cost of its two cuts, which is the potential's less what the bare slabs gain in DFT. Band edges are those of the unstrained bulk crystals in HSE06, plus any spin–orbit shift from r²SCAN in VASP, lined up by the atoms' potentials in each slab's middle, and followed to the interface along any field there.", "check_against_measurements": {"summary": "The barriers were compared with published measurements on 249 pairs, whatever face was measured and with a pair's two barriers related by its measured gap, and were 0.45 eV off for electrons and 0.53 for holes (root mean square), with the largest misses on wide gaps. Their differences between two substrates under one metal beat predicting none, though for electrons only narrowly without the gaps of over 5 eV, but those between two metals on one substrate didn't: they were 0.44 eV off against 0.38, though 70% of those measured at 0.2 eV or more had the right sign. The works were compared with those of 62 pairs, mostly from liquid drops on ceramics or glass and then raised by 28% (the median by which the solid metals' calculated surface energies exceed their liquids' measured surface tensions), and were 0.76 J/m² too high on average, most of all on nitrides, SiC and diamond, and their differences were worse than predicting none (1.04 against 0.54 J/m²). The dipole is unchecked. Where two metals' barriers were calculated to differ by 0.65 eV or more, the measured difference was typically a third of that, so a ranking of metals is the calculation's, and may not hold in real contacts. The 25 electron barriers that were calculated at 0.6 eV or less, with 1.5 eV or more for holes, were 0.5 eV too low on average. About a fifth of the library was added after this comparison: most of its magnets, ordered alloys and semimetals, every crystal of over 24 atoms, and those with Pr, Nd or a noble gas. Eleven electron barriers with those metals, seven of them Cr's, were then 0.77 eV off, or 0.43 without Cr on BN, which was 2.2 eV too low. Three more were stopped unfinished.", "properties": {"electron barrier": {"bar": "missed, with an error in a change of substrate of 0.63 eV, against a bar of 0.40 and 1.31 for predicting no change", "least_change_taken_as_resolved": "0.65 eV"}, "hole barrier": {"bar": "missed, with an error in a change of substrate of 0.80 eV, against a bar of 0.40 and 1.71 for predicting no change", "least_change_taken_as_resolved": "0.8 eV"}}, "failed": {"a barrier's change between two metals on one substrate": "an error of 0.44 eV, against a bar of 0.40 and 0.38 for predicting no change", "work of separation": "an error in a change of 1.04 J/m², against a bar of 0.45 and 0.54 for predicting no change"}}, "known_limit": "Against measurements of liquid metals on crystals with a gap, this method's works of separation did worse than predicting no change. They are those of ideal, clean faces, and can be many times the measured ones, above all on diamond, SiC and nitrides. Our DFT code often warns that a k-mesh, which is shifted off Γ, lacks the crystal's symmetry. For 107 bulk crystals with that warning, the HSE06 gaps were within 0.1 eV of VASP's. Its effect on the slabs is untested.", "warnings": ["Nothing tests how far the two crystals would react in time, or whether this interface could be grown. Other faces, endings or oxygen contents can give very different values."], "caution": "Some of these results are doubtful; see the notes after them.", "substrate": {"formula": "GaP", "space_group": "F-43m", "lattice_lengths_A": [5.434, 5.434, 5.434], "face": "(110)", "cells_in_the_ending": 1, "outer_planes_before_relaxing": "GaP, GaP at 1.9 Å", "on_the_relaxed_bare_face": "each element's outermost atom lies at a depth of 0.0 Å for P and 0.6 Å for Ga", "hse06_gap_eV": 2.21, "r2scan_rvv10_gap_without_spin_orbit_coupling_eV": 1.79, "spin_orbit_coupling_included": true, "bare_ionisation_energy_eV": 5.75, "bare_electron_affinity_eV": 3.53}, "film": {"formula": "AuSn4", "space_group": "Ccce", "lattice_lengths_A": [6.533, 11.803, 6.516], "face": "(010)", "cells_in_the_ending": 1, "outer_planes_before_relaxing": "Au, Sn₄ at 1.5 Å (the cut goes through a plane of Au₂, and leaves it partly filled, with Au)", "on_the_relaxed_bare_face": "each element's outermost atom lies at a depth of 0.0 Å for Au and 0.5 Å for Sn", "note": "The lattice lengths are the unstrained crystal's, and the bare levels the strained film's.", "bare_work_function_eV": 4.26}, "fit": "3 cells of AuSn₄(010) on 6 of GaP(110), with [100] along [1-1-2], in 125.3 Å² and 180 atoms; the film is strained by +1.9% and −3.7% in the plane and +1.3% along its normal", "values": {"electron_barrier_eV": 1.39, "hole_barrier_eV": 0.82, "work_of_separation_J_per_m2": 0.79, "shortest_distance_across_A": 2.5, "interface_dipole_eV": -0.66}, "standard_errors": {}, "definitions": {"electron_barrier_eV": "The substrate's conduction edge less the Fermi level.", "hole_barrier_eV": "The Fermi level less the substrate's valence edge.", "work_of_separation_J_per_m2": "The energy to part the interface into two relaxed slabs, with the film still strained.", "shortest_distance_across_A": "The shortest distance between an atom of the substrate and one of the film.", "interface_dipole_eV": "How far joining raises the film's levels against the substrate's, from where a common vacuum level puts them."}, "search": ["the learned potential PET-MAD, with D3's dispersion, relaxed 32 placings, and has a work of separation of 0.84 J/m² for this one", "GaP ends, before relaxing and in one cell of its face, in GaP, GaP at 1.9 Å", "AuSn₄ ends, before relaxing and in one cell of its face, in Au, Sn₄ at 1.5 Å (the cut goes through a plane of Au₂, and leaves it partly filled, with Au)"], "other_endings": [], "bonding": "shortest distance across 2.50 Å (Au–P, the film's atom first); contacts within 1.17 times their covalent radii and 0.7 Å of both atoms' shortest: Au–P 0.8 per nm² at 2.50 Å, Sn–P 4.0 per nm² at 2.57–2.67 Å, Au–Ga 1.6 per nm² at 2.66–2.69 Å, Sn–Ga 3.2 per nm² at 2.72–2.79 Å", "structure": {"cell_A": [[3.843, 5.434, 0.0], [-15.371, 10.869, 0.0], [0.0, 0.0, 43.2]], "symbols": "Ga P Ga P Ga P Ga P Ga P Ga P Ga P Ga P Ga P Ga P Ga P Ga P Ga P Ga P Ga P Ga P Ga P Ga P Ga P Ga P Ga P Ga P Ga P Ga P Ga P Ga P Ga P Ga P Ga P Ga P Ga P Ga P Ga P Ga P Ga P Ga P Ga P Ga P Ga P Ga P Ga P Ga P Ga P Ga P Ga P Ga P Ga P Ga P Ga P Ga P Ga P Ga P Ga P Ga P Ga P Ga P Ga P Ga P Ga P Ga P Au Sn Sn Sn Sn Sn Sn Sn Sn Au Au Sn Sn Sn Sn Sn Sn Sn Sn Au Au Sn Sn Sn Sn Sn Sn Sn Sn Au Au Sn Sn Sn Sn Sn Sn Sn Sn Au Au Sn Sn Sn Sn Sn Sn Sn Sn Au Au Sn Sn Sn Sn Sn Sn Sn Sn Au", "substrate_atoms": 120, "positions_from_the_learned_potential_A": [[-9.61, 13.21, 7.33], [-11.53, 12.07, 6.73], [-11.53, 10.87, 8.78], [-13.45, 9.51, 8.86], [-9.61, 13.57, 10.79], [-11.53, 12.2, 10.75], [-11.53, 10.87, 12.69], [-13.45, 9.51, 12.69], [-9.61, 13.59, 14.61], [-11.53, 12.23, 14.61], [-11.53, 10.87, 16.53], [-9.61, 14.94, 16.53], [-9.61, 13.59, 18.45], [-11.53, 12.23, 18.45], [-11.51, 10.9, 20.39], [-13.41, 9.52, 20.4], [-9.56, 13.63, 22.35], [-11.53, 12.36, 22.26], [-11.5, 10.99, 24.1], [-13.42, 9.62, 24.24], [-5.77, 7.77, 7.33], [-7.69, 6.64, 6.73], [-7.69, 5.44, 8.78], [-5.77, 9.51, 8.86], [-5.76, 8.14, 10.79], [-7.69, 6.77, 10.75], [-7.69, 5.43, 12.69], [-5.76, 9.51, 12.69], [-5.76, 8.15, 14.61], [-7.69, 6.79, 14.61], [-7.69, 5.43, 16.53], [-5.76, 9.51, 16.53], [-5.76, 8.15, 18.45], [-7.69, 6.79, 18.45], [-3.88, 10.86, 20.37], [-5.8, 9.49, 20.38], [-5.78, 8.03, 22.23], [-7.7, 6.68, 22.36], [-3.78, 10.61, 24.22], [-5.74, 9.28, 24.2], [-9.61, 7.77, 7.33], [-7.69, 12.07, 6.73], [-7.69, 10.87, 8.78], [-9.61, 9.51, 8.86], [-9.61, 8.14, 10.79], [-7.69, 12.2, 10.75], [-7.69, 10.87, 12.69], [-9.61, 9.51, 12.69], [-9.61, 8.15, 14.61], [-7.69, 12.23, 14.61], [-7.69, 10.87, 16.53], [-9.61, 9.51, 16.53], [-9.61, 8.15, 18.45], [-7.69, 12.23, 18.45], [-7.7, 10.87, 20.4], [-9.61, 9.49, 20.41], [-9.59, 8.1, 22.32], [-7.68, 12.2, 22.38], [-7.6, 10.7, 24.21], [-9.65, 9.52, 24.2], [-1.93, 7.77, 7.33], [-3.85, 6.64, 6.73], [-3.84, 5.44, 8.78], [-5.77, 4.08, 8.86], [-1.92, 8.14, 10.79], [-3.84, 6.77, 10.75], [-3.84, 5.43, 12.69], [-1.92, 9.51, 12.69], [-1.92, 8.15, 14.61], [-3.84, 6.79, 14.61], [-3.84, 5.43, 16.53], [-1.92, 9.51, 16.53], [-1.92, 8.15, 18.45], [-3.84, 6.79, 18.45], [-3.84, 5.41, 20.34], [-5.79, 4.1, 20.33], [-1.92, 8.15, 22.19], [-3.83, 6.77, 22.24], [-3.86, 5.39, 24.13], [-1.81, 9.3, 24.21], [-13.46, 13.21, 7.33], [-0.01, 1.2, 6.73], [-0.0, 0.0, 8.78], [1.92, 4.08, 8.86], [-13.45, 13.57, 10.79], [-0.0, 1.34, 10.75], [0.0, 0.0, 12.69], [1.92, 4.08, 12.69], [1.92, 2.72, 14.61], [0.0, 1.36, 14.61], [0.0, 0.0, 16.53], [1.92, 4.08, 16.53], [1.92, 2.72, 18.45], [0.0, 1.36, 18.45], [-15.34, 10.88, 20.38], [1.94, 4.09, 20.37], [1.88, 2.8, 22.33], [0.0, 1.39, 22.3], [-0.01, 0.05, 24.22], [1.81, 4.26, 24.2], [-1.93, 2.34, 7.33], [-0.01, 6.64, 6.73], [-0.0, 5.44, 8.78], [-1.92, 4.08, 8.86], [-1.92, 2.7, 10.79], [-0.0, 6.77, 10.75], [0.0, 5.43, 12.69], [-1.92, 4.08, 12.69], [-1.92, 2.72, 14.61], [0.0, 6.79, 14.61], [0.0, 5.43, 16.53], [-1.92, 4.08, 16.53], [-1.92, 2.72, 18.45], [-0.0, 6.79, 18.45], [0.01, 5.41, 20.33], [-1.92, 4.08, 20.34], [-1.93, 2.71, 22.23], [-0.01, 6.82, 22.17], [-0.16, 5.64, 24.17], [-1.92, 4.07, 24.12], [-5.72, 6.74, 36.47], [-3.1, 2.56, 35.95], [-3.22, 7.31, 35.95], [-0.91, 5.69, 36.01], [-5.41, 4.18, 36.0], [-2.07, 2.79, 33.15], [-4.23, 7.08, 33.14], [-1.03, 6.14, 33.11], [-5.26, 3.73, 33.11], [-3.79, 9.46, 31.55], [-3.15, 4.93, 31.57], [-0.79, 4.67, 30.07], [-5.5, 5.34, 30.18], [-3.48, 2.58, 29.83], [-2.74, 7.34, 29.73], [-0.76, 5.3, 27.28], [-5.28, 4.33, 27.49], [-2.34, 2.94, 26.43], [-3.65, 6.65, 26.58], [-1.08, 7.54, 25.83], [-0.6, 3.12, 36.47], [-13.35, 9.81, 35.95], [1.9, 3.68, 35.95], [-11.16, 12.93, 36.01], [-0.29, 0.56, 36.0], [-12.32, 10.03, 33.15], [0.9, 3.45, 33.14], [-11.28, 13.39, 33.11], [-0.14, 0.11, 33.11], [1.34, 5.84, 31.55], [-13.39, 12.18, 31.57], [-11.13, 11.8, 29.78], [-0.38, 1.62, 29.79], [-13.72, 9.77, 30.03], [2.29, 3.67, 30.03], [-11.47, 12.13, 26.62], [-0.16, 1.04, 26.74], [-12.82, 9.46, 26.8], [1.46, 3.43, 26.61], [-11.49, 14.68, 27.72], [-10.85, 10.37, 36.47], [-8.23, 6.18, 35.95], [-8.34, 10.93, 35.95], [-6.03, 9.31, 36.01], [-10.54, 7.8, 36.0], [-7.19, 6.41, 33.15], [-9.35, 10.7, 33.14], [-6.15, 9.76, 33.11], [-10.39, 7.35, 33.11], [-8.91, 13.08, 31.55], [-8.27, 8.56, 31.57], [-5.88, 8.4, 29.95], [-10.59, 8.73, 29.87], [-8.63, 6.19, 29.72], [-7.82, 10.98, 30.03], [-5.85, 8.54, 26.78], [-10.1, 8.44, 26.57], [-7.51, 6.18, 26.75], [-8.92, 10.93, 27.35], [-6.39, 11.23, 26.57]], "relaxed_positions_A": [[-9.61, 13.21, 7.33], [-11.53, 12.07, 6.73], [-11.53, 10.87, 8.78], [-13.45, 9.51, 8.86], [-9.61, 13.57, 10.79], [-11.53, 12.2, 10.75], [-11.53, 10.87, 12.69], [-13.45, 9.51, 12.69], [-9.61, 13.59, 14.61], [-11.53, 12.23, 14.61], [-11.53, 10.87, 16.53], [-9.61, 14.94, 16.53], [-9.61, 13.59, 18.45], [-11.53, 12.23, 18.45], [-11.53, 10.88, 20.4], [-13.43, 9.51, 20.39], [-9.59, 13.59, 22.32], [-11.55, 12.31, 22.3], [-11.56, 10.98, 24.21], [-13.45, 9.54, 24.21], [-5.77, 7.77, 7.33], [-7.69, 6.64, 6.73], [-7.69, 5.44, 8.78], [-5.77, 9.51, 8.86], [-5.76, 8.14, 10.79], [-7.69, 6.77, 10.75], [-7.69, 5.43, 12.69], [-5.76, 9.51, 12.69], [-5.76, 8.15, 14.61], [-7.69, 6.79, 14.61], [-7.69, 5.43, 16.53], [-5.76, 9.51, 16.53], [-5.76, 8.15, 18.45], [-7.69, 6.79, 18.45], [-3.88, 10.87, 20.39], [-5.79, 9.49, 20.38], [-5.78, 8.04, 22.25], [-7.7, 6.69, 22.4], [-3.77, 10.62, 24.29], [-5.74, 9.31, 24.21], [-9.61, 7.77, 7.33], [-7.69, 12.07, 6.73], [-7.69, 10.87, 8.78], [-9.61, 9.51, 8.86], [-9.61, 8.14, 10.79], [-7.69, 12.2, 10.75], [-7.69, 10.87, 12.69], [-9.61, 9.51, 12.69], [-9.61, 8.15, 14.61], [-7.69, 12.23, 14.61], [-7.69, 10.87, 16.53], [-9.61, 9.51, 16.53], [-9.61, 8.15, 18.45], [-7.69, 12.23, 18.45], [-7.69, 10.87, 20.4], [-9.61, 9.49, 20.41], [-9.59, 8.12, 22.35], [-7.68, 12.2, 22.39], [-7.61, 10.73, 24.25], [-9.66, 9.54, 24.25], [-1.93, 7.77, 7.33], [-3.85, 6.64, 6.73], [-3.84, 5.44, 8.78], [-5.77, 4.08, 8.86], [-1.92, 8.14, 10.79], [-3.84, 6.77, 10.75], [-3.84, 5.43, 12.69], [-1.92, 9.51, 12.69], [-1.92, 8.15, 14.61], [-3.84, 6.79, 14.61], [-3.84, 5.43, 16.53], [-1.92, 9.51, 16.53], [-1.92, 8.15, 18.45], [-3.84, 6.79, 18.45], [-3.84, 5.42, 20.36], [-5.79, 4.11, 20.33], [-1.93, 8.16, 22.19], [-3.83, 6.77, 22.26], [-3.86, 5.42, 24.19], [-1.8, 9.3, 24.21], [-13.46, 13.21, 7.33], [-0.01, 1.2, 6.73], [-0.0, 0.0, 8.78], [1.92, 4.08, 8.86], [-13.45, 13.57, 10.79], [-0.0, 1.34, 10.75], [0.0, 0.0, 12.69], [1.92, 4.08, 12.69], [1.92, 2.72, 14.61], [0.0, 1.36, 14.61], [0.0, 0.0, 16.53], [1.92, 4.08, 16.53], [1.92, 2.72, 18.45], [0.0, 1.36, 18.45], [-15.35, 10.88, 20.4], [1.94, 4.08, 20.38], [1.88, 2.79, 22.34], [0.0, 1.38, 22.33], [-0.01, 0.03, 24.27], [1.8, 4.27, 24.2], [-1.93, 2.34, 7.33], [-0.01, 6.64, 6.73], [-0.0, 5.44, 8.78], [-1.92, 4.08, 8.86], [-1.92, 2.7, 10.79], [-0.0, 6.77, 10.75], [0.0, 5.43, 12.69], [-1.92, 4.08, 12.69], [-1.92, 2.72, 14.61], [0.0, 6.79, 14.61], [0.0, 5.43, 16.53], [-1.92, 4.08, 16.53], [-1.92, 2.72, 18.45], [0.0, 6.79, 18.45], [0.01, 5.41, 20.33], [-1.91, 4.08, 20.34], [-1.92, 2.72, 22.25], [-0.01, 6.84, 22.17], [-0.16, 5.67, 24.17], [-1.92, 4.08, 24.14], [-5.66, 6.8, 36.52], [-3.04, 2.62, 36.0], [-3.16, 7.36, 35.99], [-0.85, 5.75, 36.06], [-5.35, 4.24, 36.05], [-2.0, 2.85, 33.19], [-4.16, 7.14, 33.19], [-0.96, 6.2, 33.16], [-5.2, 3.79, 33.15], [-3.73, 9.52, 31.6], [-3.08, 4.99, 31.62], [-0.78, 4.81, 30.09], [-5.44, 5.41, 30.22], [-3.37, 2.66, 29.9], [-2.73, 7.44, 29.85], [-0.85, 5.27, 27.28], [-5.21, 4.27, 27.57], [-2.27, 2.84, 26.4], [-3.65, 6.68, 26.63], [-1.05, 7.54, 25.83], [-0.54, 3.18, 36.52], [-13.29, 9.87, 36.0], [1.97, 3.74, 35.99], [-11.09, 12.99, 36.06], [-0.22, 0.62, 36.05], [-12.25, 10.09, 33.19], [0.96, 3.51, 33.19], [-11.21, 13.45, 33.16], [-0.08, 0.16, 33.15], [1.4, 5.9, 31.6], [-13.33, 12.24, 31.62], [-11.09, 11.89, 29.81], [-0.38, 1.66, 29.78], [-13.48, 9.85, 29.98], [2.08, 3.67, 30.06], [-11.88, 11.93, 26.81], [0.03, 0.98, 26.82], [-13.0, 8.77, 26.65], [1.49, 3.52, 26.63], [-11.49, 14.63, 27.97], [-10.78, 10.43, 36.52], [-8.16, 6.24, 36.0], [-8.28, 10.99, 35.99], [-5.97, 9.37, 36.06], [-10.47, 7.86, 36.05], [-7.13, 6.47, 33.19], [-9.29, 10.76, 33.19], [-6.09, 9.82, 33.16], [-10.32, 7.41, 33.15], [-8.85, 13.14, 31.6], [-8.21, 8.62, 31.62], [-5.84, 8.45, 29.96], [-10.55, 8.73, 29.89], [-8.6, 6.22, 29.83], [-7.81, 11.05, 30.02], [-5.86, 8.57, 26.78], [-10.01, 8.55, 26.64], [-7.46, 6.16, 26.9], [-8.9, 11.21, 27.31], [-6.32, 11.28, 26.54]], "largest_force_eV_per_A": 0.047}, "notes_on_the_results": {"warnings": ["The joined cell has rearranged, moving an atom of Au in AuSn₄ by 2.3 Å, and another search could end elsewhere."]}, "run_times": ["structure search with the learned potential PET-MAD and D3 (180 atoms): 537 s on 16 vCPUs (AMD EPYC).", "r²SCAN+rVV10 potentials and edges of a bulk crystal in our DFT code (2 atoms): 3 s on 16 vCPUs (AMD EPYC).", "HSE06 band edges of a bulk crystal in our DFT code (2 atoms): 8 s on 16 vCPUs (Intel Xeon).", "r²SCAN+rVV10 relaxation of a slab in our DFT code, 3 runs (60 to 180 atoms): 107 to 2,062 s each on 16 vCPUs (AMD EPYC).", "r²SCAN+rVV10 single point of a slab in our DFT code (180 atoms): 246 s on 60 vCPUs (AMD EPYC).", "r²SCAN+rVV10 single point of a slab in our DFT code, 2 runs (60 to 120 atoms): 100 to 119 s each on 16 vCPUs (AMD EPYC)."]}